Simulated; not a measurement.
{"property": "how strain changes a point defect's energies", "host": "3C-SiC", "formula": "SiC", "defect": "Be on a site of Si", "symbol": "Be_Si", "method": "Plane-wave PAW DFT, in a supercell of 256 sites with one k-point away from Γ, Gaussian smearing of 0.01 eV and no symmetry, at 0 K and without vibrations, dispersion or spin–orbit coupling. Each charge starts from its own lowest site, structure and spin, which a search of many sites, rebonded shapes and random moves had found in r²SCAN and HSE06, without strain and with an older build. Other low shapes or spins were tried again here, and any that came lower was taken. HSE06 relaxed the atoms to 0.005 eV/Å without strain, and to 0.01 at each strain of the series. DD-r²SCAN and r²SCAN each moved the atoms again, without strain. Each method has its own lattice and elastic constants, and its cutoff's middle is 390 eV in HSE06, 450 eV in DD-r²SCAN and 450 eV in r²SCAN. DD-r²SCAN is a dielectric-dependent global hybrid on r²SCAN, whose 15.3% of exact exchange is the inverse of r²SCAN's optical permittivity. G₀W₀ gives only the slope of the host's gap, on r²SCAN's orbitals and lattice and among 6×6×6 k-points. Each relaxed cell was searched for lower electronic states, with an open shell's net spin held. A strained one starts from the unstrained structure and magnetic order, so another form may come lower under strain. Dipoles come from the stress less the perfect supercell's, averaged over the defect's own symmetry. Charged formation energies have Kumagai and Oba's correction, with r²SCAN's static permittivity and its slope in the strain. Their dipoles take the band edge's own slope, in place of the program's estimated offset.", "known_error": "Against measurements, and as a share of their mean size, HSE06 missed the volumes of 12 dopants in Si, Ge, GaAs and diamond by 20% on average, the pressure shifts of 16 levels in Si, Ge, GaAs and InP by 19%, and the traceless dipoles of 6 defects in Si and diamond by 26%, with every clear sign right. Most of those levels' shifts are largely the band's own. No other host was checked, and so no oxide or nitride.", "definitions": "Strain and stress are positive in tension. The conventional cell's a lies along x and its b in the plane of x and y, and tensors are listed as xx, yy, zz, yz, xz and xy. The elastic dipole is minus the formation energy's slope in the strain, with the atoms' chemical potentials fixed. The relaxation volume is that energy's slope in the pressure, where 1 Å³ is 6.24 meV/GPa. It's the crystal's change of volume at a fixed number of sites. An atom's listed neighbours are only its nearest, and may leave out bonds that are over about a tenth longer. A charged defect's values depend on where its electrons go, and have the Fermi level tied to the valence band's top unless they name the conduction band. Where a strain splits either edge, dipoles and slopes take its mean, while the series takes the highest valence state and the lowest conduction one. Under biaxial strain the crystal is a film on the named plane with a free face, and under uniaxial stress a bar along the named direction with free sides, both by linear elasticity. Slopes are for the printed orientation under each equivalent plane or direction. The series takes at each sign the one that lowers the energy most, as if the defect could turn. Each charge is oriented and turned by itself, so the difference of two charges' printed slopes needn't be a level's.", "notes": ["At the charge 0: Another spin lay close in the search, so the spin is uncertain."], "host_crystal": {"space_group": "F-43m", "a_b_c_Å": {"HSE06": [4.349, 4.349, 4.349], "DD-r²SCAN": [4.344, 4.344, 4.344], "r²SCAN": [4.357, 4.357, 4.357]}, "volume_per_atom_Å3": {"HSE06": 10.28, "DD-r²SCAN": 10.25, "r²SCAN": 10.34}, "bulk_modulus_GPa": {"HSE06": 232, "DD-r²SCAN": 235, "r²SCAN": 226}, "elastic_constants_in_HSE06_GPa": {"C11": 416, "C12": 140, "C44": 259}, "band_gap_eV": {"HSE06": 2.22, "DD-r²SCAN": 2.6, "r²SCAN": 1.72}, "gap_under_pressure_meV_per_GPa": {"HSE06": -2.6, "DD-r²SCAN": -1.9, "r²SCAN": -2.8, "G₀W₀": -0.7}, "dipole_to_add_per_unit_charge_for_the_conduction_band_in_HSE06_eV": [-0.6, -0.6, -0.6, 0.0, 0.0, 0.0]}, "states": [{"charge": 0, "net_spin_μB": 2, "structure_in_HSE06": {"point_group_within_0.04_Å": "mm2", "in_words": "One Be has 2 C at 1.77 Å and 2 C at 2.11 Å, and lies 0.20 Å from a site of Si, which in the perfect crystal has 4 neighbours at a mean 1.88 Å. The largest moments, in μB, are 0.41 on C, 0.41 on C, 0.12 on Be and 0.11 on C.", "nearest_atoms_Å": ["Be 0.00 0.00 0.00", "C -0.87 1.09 -1.09", "C -0.87 -1.09 1.09", "C 1.35 1.15 1.15", "C 1.35 -1.15 -1.15"]}, "Bader_charges_and_volumes_in_HSE06": "Be +1.64 e and 2.1 Å³; the perfect host's C -2.86 e and 16.3 Å³; the perfect host's Si +2.86 e and 4.3 Å³", "elastic_dipole_eV": {"HSE06": [-1.8, 0.9, 0.9, -1.7, 0.0, 0.0], "DD-r²SCAN": [-1.3, 1.3, 1.3, -1.5, 0.0, 0.0], "r²SCAN": [-2.5, 0.3, 0.3, -2.1, 0.0, 0.0]}, "relaxation_volume_Å3": {"HSE06": 0.0, "DD-r²SCAN": 0.3, "r²SCAN": -0.5}, "slopes_of_the_formation_energy": {"meV_per_%_of_biaxial_strain": {"(0 0 1), (0 1 0)": {"HSE06": 16, "DD-r²SCAN": 9, "r²SCAN": 24}, "(1 0 0)": {"HSE06": -30, "DD-r²SCAN": -35, "r²SCAN": -22}}, "meV_per_%_of_strain_under_uniaxial_stress": {"[1 1 0], [1 -1 0], [1 0 -1], [1 0 1]": {"HSE06": 8, "DD-r²SCAN": 5, "r²SCAN": 13}, "[0 1 1]": {"HSE06": 0, "DD-r²SCAN": -4, "r²SCAN": 9}, "[0 1 -1]": {"HSE06": -32, "DD-r²SCAN": -33, "r²SCAN": -32}}}}, {"charge": -1, "net_spin_μB": 1, "structure_in_HSE06": {"point_group_within_0.04_Å": "3m", "in_words": "One Be has 3 C at 1.82 Å, and lies 0.25 Å from a site of Si, which in the perfect crystal has 4 neighbours at a mean 1.88 Å. The largest moments, in μB, are 0.47 on C.", "nearest_atoms_Å": ["Be 0.00 0.00 0.00", "C 1.24 -0.94 -0.94", "C -0.94 1.24 -0.94", "C -0.94 -0.94 1.24", "C 1.32 1.32 1.32"]}, "Bader_charges_and_volumes_in_HSE06": "Be +1.65 e and 1.9 Å³", "elastic_dipole_eV": {"HSE06": [0.1, 0.1, 0.1, -0.6, -0.6, -0.6], "DD-r²SCAN": [0.5, 0.5, 0.5, -0.4, -0.4, -0.4], "r²SCAN": [-0.1, -0.1, -0.1, -0.7, -0.7, -0.7]}, "relaxation_volume_Å3": {"HSE06": 0.1, "DD-r²SCAN": 0.3, "r²SCAN": -0.1}, "relaxation_volume_with_the_Fermi_level_at_the_conduction_band_Å3": {"HSE06": 0.5, "DD-r²SCAN": 0.6, "r²SCAN": 0.4}, "slopes_of_the_formation_energy": {"meV_per_%_of_biaxial_strain": {"(0 0 1), (0 1 0), (1 0 0)": {"HSE06": -2, "DD-r²SCAN": -6, "r²SCAN": 2}}, "meV_per_%_of_strain_under_uniaxial_stress": {"[1 1 0], [0 1 1], [1 0 1]": {"HSE06": 4, "DD-r²SCAN": 1, "r²SCAN": 8}, "[1 -1 0], [1 0 -1], [0 1 -1]": {"HSE06": -6, "DD-r²SCAN": -7, "r²SCAN": -6}}}}, {"charge": -2, "net_spin_μB": 0, "structure_in_HSE06": {"point_group_within_0.04_Å": "-43m", "in_words": "One Be has 4 C at 1.90 Å, and lies on a site of Si, which in the perfect crystal has 4 neighbours at a mean 1.88 Å.", "nearest_atoms_Å": ["Be 0.00 0.00 0.00", "C -1.09 -1.10 1.10", "C 1.10 1.10 1.10", "C -1.10 1.10 -1.10", "C 1.10 -1.10 -1.10"]}, "Bader_charges_and_volumes_in_HSE06": "Be +1.65 e and 1.9 Å³", "elastic_dipole_eV": {"HSE06": [-0.5, -0.5, -0.5, 0.0, 0.0, 0.0], "DD-r²SCAN": [-0.2, -0.2, -0.2, 0.0, 0.0, 0.0], "r²SCAN": [-0.6, -0.6, -0.6, 0.0, 0.0, 0.0]}, "relaxation_volume_Å3": {"HSE06": -0.3, "DD-r²SCAN": -0.1, "r²SCAN": -0.4}, "relaxation_volume_with_the_Fermi_level_at_the_conduction_band_Å3": {"HSE06": 0.5, "DD-r²SCAN": 0.5, "r²SCAN": 0.5}, "slopes_of_the_formation_energy": {"meV_per_%_of_biaxial_strain": {"(0 0 1), (0 1 0), (1 0 0)": {"HSE06": 7, "DD-r²SCAN": 3, "r²SCAN": 8}}, "meV_per_%_of_strain_under_uniaxial_stress": {"[1 1 0], [1 -1 0], [1 0 -1], [0 1 1], [0 1 -1], [1 0 1]": {"HSE06": 3, "DD-r²SCAN": 2, "r²SCAN": 4}}}}], "levels": [{"transition": "(0/-1)", "above_the_valence_band_eV": {"HSE06": 0.45, "DD-r²SCAN": 0.6, "r²SCAN": 0.24}, "growth_of_its_distance_from_the_valence_band_meV_per_GPa": {"HSE06": 1, "DD-r²SCAN": 0, "r²SCAN": 2}, "growth_of_its_distance_from_the_conduction_band_meV_per_GPa": {"HSE06": -3, "DD-r²SCAN": -2, "r²SCAN": -5}}, {"transition": "(-1/-2)", "above_the_valence_band_eV": {"HSE06": 1.23, "DD-r²SCAN": 1.42, "r²SCAN": 0.92}, "growth_of_its_distance_from_the_valence_band_meV_per_GPa": {"HSE06": -3, "DD-r²SCAN": -3, "r²SCAN": -2}, "growth_of_its_distance_from_the_conduction_band_meV_per_GPa": {"HSE06": 0, "DD-r²SCAN": 1, "r²SCAN": -1}}], "agreement_of_the_methods": "Each of the defect's volumes and slopes has 3 methods. Of the 7 that aren't close to zero, they differ on the sign of 1 (the uniaxial slope for the charge 0 on [0 1 1]), and their range is a median 63% of the largest size.", "series_in_HSE06": {"hydrostatic_pressure": {"volume_change_%": [-1.5, 0.0, 1.5], "pressure_GPa": [3.59, 0.0, -3.38], "band_gap_eV": [2.214, 2.224, 2.232], "charge_0": {"change_in_formation_energy_meV": [-4, 0, -4], "mean_distance_from_Be_to_its_2_nearest_C_Å": [1.768, 1.774, 1.779]}, "charge_-1": {"change_in_formation_energy_meV": [-2, 0, -6], "mean_distance_from_Be_to_its_3_nearest_C_Å": [1.809, 1.818, 1.828]}, "charge_-2": {"change_in_formation_energy_meV": [-10, 0, 4], "mean_distance_from_Be_to_its_4_nearest_C_Å": [1.884, 1.898, 1.912]}, "(0/-1)_above_the_valence_band_eV": [0.455, 0.452, 0.45], "(-1/-2)_above_the_valence_band_eV": [1.221, 1.229, 1.239]}, "biaxial_strain_on_(0 0 1)_unless_another_is_named": {"strain_%": [-2.0, -1.0, 0.0, 1.0, 2.0], "stress_GPa": [-9.89, -4.78, 0.0, 4.47, 8.65], "volume_change_per_unit_strain": 1.33, "band_gap_eV": [2.02, 2.123, 2.224, 2.052, 1.89], "rise_of_the_valence_top_beyond_its_mean_slope_meV": [89, 42, 0, 77, 153], "what_spin–orbit_coupling_would_add_to_that_rise_meV": [-1, -1, 0, -5, -6], "charge_0": {"plane": ["(0 0 1)", "(0 0 1)", null, "(1 0 0)", "(1 0 0)"], "change_in_formation_energy_meV": [-108, -33, 0, -37, -87], "mean_distance_from_Be_to_its_2_nearest_C_Å": [1.776, 1.773, 1.774, 1.783, 1.792]}, "charge_-1": {"change_in_formation_energy_meV": [-129, -50, 0, -88, -190], "mean_distance_from_Be_to_its_3_nearest_C_Å": [1.804, 1.81, 1.818, 1.827, 1.837]}, "charge_-2": {"change_in_formation_energy_meV": [-208, -94, 0, -153, -309], "mean_distance_from_Be_to_its_4_nearest_C_Å": [1.873, 1.885, 1.898, 1.91, 1.923]}, "(0/-1)_above_the_valence_band_eV": [0.43, 0.435, 0.452, 0.401, 0.349], "(-1/-2)_above_the_valence_band_eV": [1.151, 1.185, 1.229, 1.165, 1.111]}, "uniaxial_stress_along_[1 1 0]_unless_another_is_named": {"strain_%": [-1.0, 0.0, 1.0], "stress_GPa": [-5.02, 0.0, 4.76], "volume_change_per_unit_strain": 0.7, "band_gap_eV": [2.122, 2.224, 2.128], "rise_of_the_valence_top_beyond_its_mean_slope_meV": [70, 0, 40], "what_spin–orbit_coupling_would_add_to_that_rise_meV": [-6, 0, -4], "charge_0": {"direction": ["[1 1 0]", null, "[0 1 -1]"], "change_in_formation_energy_meV": [-19, 0, -32], "mean_distance_from_Be_to_its_2_nearest_C_Å": [1.775, 1.774, 1.786]}, "charge_-1": {"direction": ["[1 1 0]", null, "[1 -1 0]"], "change_in_formation_energy_meV": [-83, 0, -48], "mean_distance_from_Be_to_its_3_nearest_C_Å": [1.818, 1.818, 1.827]}, "charge_-2": {"change_in_formation_energy_meV": [-145, 0, -80], "mean_distance_from_Be_to_its_4_nearest_C_Å": [1.891, 1.898, 1.904]}, "(0/-1)_above_the_valence_band_eV": [0.388, 0.452, 0.436], "(-1/-2)_above_the_valence_band_eV": [1.167, 1.229, 1.198]}}, "run_times": ["r²SCAN relaxation and search for lower states of the perfect supercell, in the DFT code (256 atoms): 128 s on 8 vCPUs (AMD EPYC).", "r²SCAN relaxation, in the DFT code, 2 runs (256 atoms): 306 to 326 s each on 8 vCPUs (AMD EPYC, Intel Xeon).", "HSE06 relaxation and search for lower states of the perfect supercell, in the DFT code (256 atoms): 32 s on one H200.", "HSE06 relaxation, in the DFT code, 2 runs (256 atoms): 17 to 30 s each on one H100.", "HSE06 relaxation and search for lower states, in the DFT code, 3 runs (256 atoms): 27 to 36 s each on one H100.", "HSE06 relaxations and searches for lower states under strain of the perfect supercell, in the DFT code, 5 runs (256 atoms): 38 to 83 s each on one H200.", "HSE06 relaxations and searches for lower states under strain of the perfect supercell, in the DFT code (256 atoms): 48 s on one H100.", "HSE06 relaxations and searches for lower states under strain, in the DFT code, 3 runs (256 atoms): 153 to 221 s each on one H100.", "DD-r²SCAN relaxation and search for lower states of the perfect supercell, in the DFT code (256 atoms): 35 s on one H200.", "DD-r²SCAN relaxation and search for lower states, in the DFT code, 3 runs (256 atoms): 35 to 45 s each on one H100.", "r²SCAN relaxation and search for lower states, in the DFT code, 3 runs (256 atoms): 148 to 318 s each on 8 vCPUs (AMD EPYC)."]}